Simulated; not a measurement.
{"formula": "Rb2TlCu2Cl6", "space_group": "P-1", "property": "orbital make-up of the electronic states", "method": {"name": "r²SCAN+U+rVV10 (U = 3 eV on Cu), with Löwdin's projections of the states", "program": "our DFT code", "known_error": "In our tests on eleven compounds of Cr to Ni, VASP's U, which acts on other orbitals than our DFT code's, gave the d states 1 to 9 points more of the valence edge, in one made the lowest empty state another band's, and moved the d states' centre up by up to 0.4 eV and the anion's p down by up to 0.6 in the five where those were compared, while another choice of orbitals often changes a share by 10 to 60% of itself."}, "notes": ["Our DFT code projects the states on free atoms' orbitals, made orthogonal by Löwdin's method, and our own script averages over energy, so counts and shares are approximate.", "A shell's centre is the mean energy of the middle 80% of its filled states, over all its element's atoms, and its marks are the means around their 10% and 90% points. Its count includes its share of the bonds, so a formally empty shell has one too.", "Energies are from the Fermi level, and states are counted down to −12 eV, or −17 for Rb 4p, Tl 6s, Tl 6p and Cl 3p. A shell may have gaps between its marks, so its centre is a mean and needn't be a level. Weight in a distant band can pull a mark far out, and the centre too.", "The U lowers the filled states of the shell that it acts on and raises the empty ones, so these figures depend on its size.", "Densities of states are of both spins, and are converged to about 5%, except beside narrow peaks and in dips. Those at the Fermi level are averaged over about 0.1 eV, so beside a steep edge they take in its tail.", "The empty d shell of Rb isn't projected on, though those of Ca, Sr and Ba are. So the other atoms' figures take in part of that weight, and can read up to about a fifth higher than they would beside one of those three.", "The rest of the states lies in shells that aren't named, such as most elements' outer s, or in no orbital, as between the atoms. Most metals' empty p shells aren't projected on, so their neighbours' counts and shares take in part of that weight.", "These states are calculated without spin–orbit coupling, which would split Rb 4p and Tl 6p."], "caution": "The crystal's structure or ground state is in some doubt; see the notes after the results.", "structure": {"cell": {"a": 7.431, "b": 7.56, "c": 12.241, "alpha": 86.52, "beta": 89.42, "gamma": 62.92}, "sites": [["Rb", "2i", 0.1181, 0.693, 0.3704], ["Rb", "2i", 0.3561, 0.2893, 0.0833], ["Tl", "1a", 0, 0, 0], ["Tl", "1f", 0.5, 0, 0.5], ["Cu", "2i", 0.1283, 0.6859, 0.6947], ["Cu", "2i", 0.36, 0.33, 0.7848], ["Cl", "2i", 0.1302, 0.625, 0.8776], ["Cl", "2i", 0.2137, 0.2001, 0.3404], ["Cl", "2i", 0.2422, 0.8627, 0.5866], ["Cl", "2i", 0.2448, 0.1139, 0.8477], ["Cl", "2i", 0.3066, 0.3733, 0.5972], ["Cl", "2i", 0.3437, 0.706, 0.1474]], "relaxed_in": "r²SCAN+U+rVV10 (U = 3 eV on Cu)", "starting_structure": "a guess, made by putting other elements into a known structure and scaling its cell"}, "values": {"filled_shells": {"Rb 4p": {"electrons_per_atom": 6.0, "centre_eV": -10.22, "lower_mark_eV": -10.3, "upper_mark_eV": -10.2}, "Tl 6s": {"electrons_per_atom": 1.6, "centre_eV": -4.33, "lower_mark_eV": -7.3, "upper_mark_eV": -0.5}, "Tl 6p": {"electrons_per_atom": 1.0, "centre_eV": null, "lower_mark_eV": null, "upper_mark_eV": -1.5}, "Cu 3d": {"electrons_per_atom": 9.8, "centre_eV": -1.96, "lower_mark_eV": -3.9, "upper_mark_eV": -0.7}, "Cl 3p": {"electrons_per_atom": 5.6, "centre_eV": -3.07, "lower_mark_eV": -4.7, "upper_mark_eV": -1.1}}, "states_at_the_fermi_level_per_eV_per_atom": 0.23, "mean_states_per_eV_per_atom_in_ranges_from_the_fermi_level": {"−1.5 to 0 eV": 0.87, "−0.3 to 0 eV": 0.29, "0 to 0.3 eV": 0.16, "0 to 1.5 eV": 0.061}, "shares_at_the_fermi_level_percent": {"Cl 3p": 46, "Cu 3d": 28, "Tl 6s": 22, "the rest": 4}, "states_at_the_fermi_level_per_eV_per_atom_of_its_element": {"Tl 6s": 0.56, "Tl 6p": 0.007, "Cu 3d": 0.35, "Cl 3p": 0.19}}, "ground_state": {"method": "r²SCAN+U+rVV10", "program": "our DFT code", "energy_above_hull_meV_per_atom": 53, "magnetic_order": "none", "kind_of_order_is_decided_in_this_method": false}, "notes_on_the_results": {"notes": ["Part of Tl 6p lies far down, among the s bands, which pull its lower mark down to −15.5 eV, and can pull its centre too, which comes out at −6.96 eV, so neither is given as a value.", "Within 1.5 eV of the Fermi level the density of states, per eV and atom and averaged over about 0.1 eV, is highest (1.57) at −1.20 eV. It stays above half of that from −1.83 to −0.48 eV, which reaches beyond those 1.5 eV. Within 1.5 eV of the Fermi level it is lowest (0.000) at the upper end of that range.", "The remaining notes are on the crystal's structure and ground state.", "The crystal's relaxation began in space group C2/m with 11 atoms in the primitive cell, and didn't keep that symmetry.", "A rougher run with a net moment of 1 μB held in the primitive cell lay 19.2 meV per atom lower, so a state with moments probably lies lower.", "The ground state's Fermi level lies about 0.5 eV below a gap of about 3.2 eV, with 2 holes between them for every 22 atoms.", "The crystal comes out as a metal with its U, which suits insulators: a U favours moments, and an order of charges or orbitals that would open a gap can be missed."]}, "run_times": {"this_property": ["Our DFT code, r²SCAN+U+rVV10 single point with density of states (44 atoms, 108 k-points, 300-point k-mesh for the density of states): 11 min on 32 vCPUs (Intel Xeon)."]}}